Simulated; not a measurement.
{"formula": "MoRh6In", "space_group": "P4/mmm", "property": "plasma frequency and Fermi velocity", "method": {"name": "r²SCAN", "program": "The DFT code and BoltzTraP2 26.3.1", "known_error": "In our tests on 28 metals, its plasma frequencies missed the measured ones by 13% in the median and were mostly too high, most of all in the magnets Fe and FeSn, at 1.7 and 2.6 times the measured."}, "notes": ["BoltzTraP2 interpolated the bands from 405 irreducible k-points. The sums over the Fermi surface are at 300 K, without spin–orbit coupling. The plasma frequency is Drude's, unscreened. All electrons are taken to have one mean free path λ, which isn't calculated. Correlations that make electrons heavier are left out."], "values": {"plasma_frequency_eV": 4.6, "rms_fermi_velocity_1e5_m_per_s": 4.22, "resistivity_times_mean_free_path_1e-16_ohm_m2": 10.6, "lowest_plasma_frequency_eV": 3.62, "highest_plasma_frequency_eV": 5.02, "resistivity_times_mean_free_path_along_best_axis_1e-16_ohm_m2": 8.82, "resistivity_times_mean_free_path_along_worst_axis_1e-16_ohm_m2": 17.9}, "structure": {"cell": {"a": 3.87, "c": 7.779}, "sites": [["Mo", "1a", 0, 0, 0], ["Rh", "1c", 0.5, 0.5, 0], ["Rh", "1d", 0.5, 0.5, 0.5], ["Rh", "4i", 0, 0.5, 0.2362], ["In", "1b", 0, 0, 0.5]], "relaxed_in": "r²SCAN", "starting_structure": "a guess, made by putting other elements into another crystal's structure, and relaxing or resizing it with learned potentials"}, "ground_state": {"method": "r²SCAN", "program": "dft", "energy_above_hull_meV_per_atom": 0, "magnetic_order": "none"}, "notes_on_the_results": {"notes": ["The plasma frequency is 5.02 eV in the ab plane and 3.62 along c, with a root mean square of 4.60. On their own k-mesh, these sums have 0.66 states per eV and atom at the Fermi level.", "The resistivity times λ is 8.82 × 10⁻¹⁶ Ω m² in the ab plane and 17.9 along c, with a harmonic mean of 10.6."]}, "run_times": {"this_property": ["r²SCAN single point with band energies, 2 runs (8 atoms, 384 k-points): 12 s (bands at 72 k-points) and 15 s (bands at 175 k-points) on 4 vCPUs (AMD EPYC).", "r²SCAN single point with band energies, 3 runs (8 atoms, 384 k-points): from 10 s (bands at 405 k-points) to 13 s (bands at 320 k-points) on 16 vCPUs (AMD EPYC), summing to 36 s.", "BoltzTraP2, band interpolation and Boltzmann transport, 3 runs (8 atoms, 9 bands): from 6 s (72 irreducible k-points) to 7 s (405 irreducible k-points) on 4 vCPUs (AMD EPYC), summing to 19 s.", "Together these used 13 vCPU-minutes."]}}